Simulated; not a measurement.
{"formula": "YInS3", "space_group": "Ama2", "property": "effective masses", "method": {"name": "r²SCAN+rVV10 without spin–orbit coupling or phonons, as the bare bands' conductivity masses, averaged over each edge's carriers at 300 K", "program": "The DFT code and BoltzTraP2 26.3.1", "known_error": "In our tests against HSE06 with spin–orbit coupling, r²SCAN's mean masses were 8% off for the electrons of 12 semiconductors and 13% off for the holes of nine, which were mostly too light."}, "notes": ["The layers lie in the ac plane.", "A carrier's mass is the harmonic mean over directions.", "The distance to the next band is the least at one k-point, among the states within 0.1 eV of the edge.", "The remaining notes are on the crystal's structure and ground state.", "The gap in r²SCAN+rVV10 is typically 20 to 30% too narrow, by our tests."], "values": {"electron_mass_mₑ": 0.63, "electron_masses_by_direction_mₑ": {"along a": 0.32, "along c": 0.67, "along b": 8.1}, "electron_mass_within_layers_mₑ": 0.43, "electron_density_of_states_mass_mₑ": 1.3, "effective_density_of_conduction_states_at_300_K_per_cm3": 3.9e+19, "conduction_bottom_at": "Γ", "distance_to_the_next_conduction_band_eV": 0.0, "hole_mass_mₑ": 1.2, "hole_masses_by_direction_mₑ": {"along b": 0.63, "along a": 1.7, "along c": 3.3}, "hole_mass_within_layers_mₑ": 2.2, "hole_density_of_states_mass_mₑ": 1.5, "effective_density_of_valence_states_at_300_K_per_cm3": 4.6e+19, "valence_top_at": "Γ", "distance_to_the_next_valence_band_eV": 0.18}, "structure": {"cell": {"a": 4.044, "b": 20.574, "c": 6.527}, "sites": [["Y", "4b", 0.25, 0.1706, 0], ["In", "4b", 0.25, 0.3838, 0.0576], ["S", "4b", 0.25, 0.0697, 0.7198], ["S", "4b", 0.25, 0.2763, 0.2554], ["S", "4b", 0.25, 0.3911, 0.6892]], "relaxed_in": "r²SCAN+rVV10", "starting_structure": "a guess, made by putting other elements into a known structure and scaling its cell"}, "ground_state": {"method": "r²SCAN+rVV10", "program": "dft", "energy_above_hull_meV_per_atom": 71, "magnetic_order": "none"}, "run_times": {"this_property": ["r²SCAN+rVV10 single point with band energies, 2 runs (10 atoms, 36 k-points): 9 s (bands at 1 k-point) and 17 s (bands at 49 k-points) on 4 vCPUs (AMD EPYC).", "r²SCAN+rVV10 single point with band energies, 5 runs (10 atoms, 36 k-points): from 10 s (bands at 97 k-points) to 16 s (bands at 320 k-points) on 16 vCPUs (AMD EPYC), summing to 63 s.", "BoltzTraP2, band interpolation and Boltzmann transport (10 atoms, 5 bands, 534 irreducible k-points): 12 s on 4 vCPUs (AMD EPYC).", "Together these used 19 vCPU-minutes."]}}